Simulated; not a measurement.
{"series": "Substitutional Mn at the 1/2⟨110⟩ 60° dislocation in fcc elements", "what_changes": "the host", "about": "These values are gathered from the members' own records, and the series may have further members that aren't given here. A pair of members is compared in the methods that have both. The methods disagree on it if two put it in opposite orders, each by more than any stated margin, and it's otherwise too close to tell if one is within that margin. Signs are counted likewise. A percentage is null where the mean size is within the margin. Agreement between methods doesn't show that they're right.", "quantities": [{"quantity": "the binding energy at the best place found, in eV (positive for attraction)", "methods_and_checks": ["Plane-wave PAW DFT, on periodic arrays of dislocations 1 to 4 nm apart. PBEsol relaxed the structures, or RPBE those of Fe, Co and Ni, and the other methods are single points. This kind of calculation narrowly missed its check against measurements. r²SCAN gave 9 of 13 bindings within a factor of 1.5 (median error 18%), while H in Al, N in Fe, O in Ta and Ag in Al were 36 to 70% too weak. Differences between like cases had 13 of 16 signs right, but a median error of 53%, where 50% was allowed. That covers only the hosts Al, Fe, Ni, Cu, Ag, Ta and W."], "members": [{"member": "Al", "note": "Its record lists doubts.", "PBEsol": 0.24, "r²SCAN": 0.06, "RPBE": 0.15}, {"member": "Cu", "PBEsol": 0.1, "RPBE": 0.1}, {"member": "Rh", "r²SCAN": 0.11, "RPBE": 0.13}, {"member": "Ir"}, {"member": "Pt", "note": "Its record lists doubts.", "PBEsol": 0.02, "r²SCAN": -0.01, "RPBE": 0.01}, {"member": "Au", "note": "Its record lists doubts.", "PBEsol": 0.02, "r²SCAN": 0.0, "RPBE": 0.0}]}]}